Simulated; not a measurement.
{"formula": "BaAg2S2", "space_group": "I4_1/amd", "property": "effective masses", "method": {"name": "r²SCAN+rVV10 without spin–orbit coupling or phonons, as the bare bands' conductivity masses, averaged over each edge's carriers at 300 K", "program": "The DFT code and BoltzTraP2 26.3.1", "known_error": "In our tests against HSE06 with spin–orbit coupling, r²SCAN's mean masses were 8% off for the electrons of 12 semiconductors and 13% off for the holes of nine, which were mostly too light."}, "notes": ["A carrier's mass is the harmonic mean over directions.", "The distance to the next band is the least at one k-point, among the states within 0.1 eV of the edge.", "Spin–orbit coupling splits a degenerate valence top, and can make the holes' density-of-states mass lighter.", "Coordinates of k are in the reciprocal axes of the conventional cell.", "The remaining notes are on the crystal's structure and ground state.", "r²SCAN+rVV10 puts Cu's and Ag's filled d levels too high, so such a compound's gap is typically 0.6 to 1.1 eV too narrow, and can close."], "caution": "The crystal's structure or ground state is in some doubt; see the notes after the results.", "structure": {"origin_choice": 2, "cell": {"a": 6.336, "c": 13.011}, "sites": [["Ag", "8c", 0, 0, 0], ["Ba", "4b", 0, 0.25, 0.375], ["S", "8e", 0, 0.25, 0.1359]], "relaxed_in": "r²SCAN+rVV10", "starting_structure": "a guess, made by putting other elements into another crystal's structure, and relaxing or resizing it with learned potentials"}, "values": {"electron_mass_mₑ": 0.56, "electron_masses_by_direction_mₑ": {"in the ab plane": 0.81, "along c": 0.35}, "electron_density_of_states_mass_mₑ": 1.0, "effective_density_of_conduction_states_at_300_K_per_cm3": 2.5e+19, "conduction_bottom_at": "zone-boundary point k = (0, 0, 1)", "distance_to_the_next_conduction_band_eV": 0.0, "hole_mass_mₑ": 0.75, "hole_masses_by_direction_mₑ": {"in the ab plane": 0.56, "along c": 2.5}, "hole_density_of_states_mass_mₑ": 1.5, "effective_density_of_valence_states_at_300_K_per_cm3": 4.7e+19, "valence_top_at": "Γ", "distance_to_the_next_valence_band_eV": 0.0}, "ground_state": {"method": "r²SCAN+rVV10", "program": "dft", "energy_above_hull_meV_per_atom": 15, "magnetic_order": "none"}, "notes_on_the_results": {"notes": ["Two bands meet at the conduction bottom.", "Two bands meet at the valence top.", "The remaining notes are on the crystal's structure and ground state.", "The crystal lies 15 meV per atom above another structure of this formula, one from our own calculations in space group R-3."]}, "run_times": {"this_property": ["r²SCAN+rVV10 single point with band energies, 2 runs (10 atoms, 32 k-points): 6 s (bands at 1 k-point) and 10 s (bands at 27 k-points) on 4 vCPUs (AMD EPYC).", "r²SCAN+rVV10 single point with band energies, 5 runs (10 atoms, 32 k-points): from 13 s (bands at 133 k-points) to 20 s (bands at 320 k-points) on 16 vCPUs (AMD EPYC), summing to 78 s.", "BoltzTraP2, band interpolation and Boltzmann transport (10 atoms, 7 bands, 551 irreducible k-points): 12 s on 4 vCPUs (AMD EPYC).", "Together these used 23 vCPU-minutes."]}}